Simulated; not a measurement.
{"series": "Wet etching by HO₂⁻, as an oxidant, with 3 further water molecules: Si(SiH₃)(OH)R–H", "what_changes": "the group R on the centre", "about": "These values are gathered from the members' own records, and the series may have further members that aren't given here. A pair of members is compared in the methods that have both. The methods disagree on it if two put it in opposite orders, each by more than any stated margin, and it's otherwise too close to tell if one is within that margin. Signs are counted likewise. A percentage is null where the mean size is within the margin. Agreement between methods doesn't show that they're right.", "quantities": [{"quantity": "the free-energy barrier at 25 °C, in kJ/mol, as the largest rise from the separate reactants, their complex or an intermediate", "methods_and_checks": ["Each cluster is a free molecule, whose name gives the bond that breaks after a dash, or as atoms 1 and 2 of its SMILES, and one step's rate isn't a film's etch rate. The functionals' values are def2-TZVPD single points by PySCF 2.15.1, in SMD water unless another continuum is named, on B3LYP-D4's structures, which a learned potential proposed, and with B3LYP-D4's vibrations. Any CCSD(T) is Psi4 1.11's DLPNO, with MP2's correction to the basis limit and ωB97M-V's solvation. The separate reactants are the cluster alone, and the etchant with its waters, each at 1 mol/L but for water, which is pure. Every method's barrier is along the path whose top is the lowest found by ωB97M-V, though it may start from a minimum beside that path, and every method's highest free energy is on that same path, which needn't be the lowest by the other methods. These calculations missed their check against measurements. ωB97M-V's barriers are 13 kJ/mol (17%) off on average for molecules in water, and order 49 of 53 clearly different pairs rightly, but its differences are about as far off as the measured ones are large. Against films' etch rates it's 27 kJ/mol (30%) off for Si, Ge and their compounds, and 44 (54%) too low for metals' oxides. It orders only 24 of 35 clear pairs of films rightly, and wrongly makes nitride faster than silica in dilute HF, and Ge slower than Si in H₂O₂.", "In our oxidations by peroxides, ωB97M-V is on average 14 kJ/mol (about 12% of the barrier) above CCSD(T) at 100 highest saddles whose O–O is over 1.7 Å, by up to 49, but on average level with it at 292 shorter ones. So a barrier with a long O–O is probably too high, and its choice between two mechanisms with unlike O–O lengths is unreliable.", "The products' complex is the lowest oxidised form that was found, which may lie further steps beyond the last saddle."]}, {"quantity": "the path's highest free energy above the separate reactants at 25 °C, in kJ/mol", "methods_and_checks": ["Each cluster is a free molecule, whose name gives the bond that breaks after a dash, or as atoms 1 and 2 of its SMILES, and one step's rate isn't a film's etch rate. The functionals' values are def2-TZVPD single points by PySCF 2.15.1, in SMD water unless another continuum is named, on B3LYP-D4's structures, which a learned potential proposed, and with B3LYP-D4's vibrations. Any CCSD(T) is Psi4 1.11's DLPNO, with MP2's correction to the basis limit and ωB97M-V's solvation. The separate reactants are the cluster alone, and the etchant with its waters, each at 1 mol/L but for water, which is pure. Every method's barrier is along the path whose top is the lowest found by ωB97M-V, though it may start from a minimum beside that path, and every method's highest free energy is on that same path, which needn't be the lowest by the other methods. These calculations missed their check against measurements. ωB97M-V's barriers are 13 kJ/mol (17%) off on average for molecules in water, and order 49 of 53 clearly different pairs rightly, but its differences are about as far off as the measured ones are large. Against films' etch rates it's 27 kJ/mol (30%) off for Si, Ge and their compounds, and 44 (54%) too low for metals' oxides. It orders only 24 of 35 clear pairs of films rightly, and wrongly makes nitride faster than silica in dilute HF, and Ge slower than Si in H₂O₂.", "In our oxidations by peroxides, ωB97M-V is on average 14 kJ/mol (about 12% of the barrier) above CCSD(T) at 100 highest saddles whose O–O is over 1.7 Å, by up to 49, but on average level with it at 292 shorter ones. So a barrier with a long O–O is probably too high, and its choice between two mechanisms with unlike O–O lengths is unreliable.", "The products' complex is the lowest oxidised form that was found, which may lie further steps beyond the last saddle."], "members": [{"member": "Si(SiH₃)₂(OH)–H", "ωB97M-V": 62.5, "PBE0-D3(BJ)": 48.8, "r²SCAN-D4": 25.3, "LC-ωPBE-D3(BJ)": 87.2, "CCSD(T)": 52.0, "ωB97M-V in C-PCM": 53.5}, {"member": "Si(GeH₃)(SiH₃)(OH)–H", "ωB97M-V": 64.9, "PBE0-D3(BJ)": 51.8, "r²SCAN-D4": 28.1, "LC-ωPBE-D3(BJ)": 91.4, "ωB97M-V in C-PCM": 55.1}, {"member": "Si(SiH₃)(SnH₃)(OH)–H", "ωB97M-V": 75.9, "PBE0-D3(BJ)": 57.2, "r²SCAN-D4": 32.3, "LC-ωPBE-D3(BJ)": 103.6, "ωB97M-V in C-PCM": 71.2}, {"member": "Si(SiH₃)(CH₃)(OH)–H", "ωB97M-V": 74.2, "PBE0-D3(BJ)": 63.1, "r²SCAN-D4": 39.6, "LC-ωPBE-D3(BJ)": 101.0, "CCSD(T)": 62.0, "ωB97M-V in C-PCM": 63.7}, {"member": "Si(SiH₃)(NH₂)(OH)–H", "ωB97M-V": 64.4, "PBE0-D3(BJ)": 47.7, "r²SCAN-D4": 29.3, "LC-ωPBE-D3(BJ)": 89.5, "CCSD(T)": 51.1, "ωB97M-V in C-PCM": 56.2}, {"member": "Si(OSiH₃)(SiH₃)(OH)–H", "ωB97M-V": 56.3, "PBE0-D3(BJ)": 40.1, "r²SCAN-D4": 28.4, "LC-ωPBE-D3(BJ)": 79.7, "CCSD(T)": 41.1, "ωB97M-V in C-PCM": 50.7}, {"member": "Si(BH₃⁻)(SiH₃)(OH)–H", "ωB97M-V": 105.6, "PBE0-D3(BJ)": 97.4, "r²SCAN-D4": 65.9, "LC-ωPBE-D3(BJ)": 132.1, "CCSD(T)": 99.2, "ωB97M-V in C-PCM": 100.5}, {"member": "Si(SiH₃)(PH₂)(OH)–H", "PBE0-D3(BJ)": 46.8, "r²SCAN-D4": 25.3, "LC-ωPBE-D3(BJ)": 86.8, "CCSD(T)": 49.6, "ωB97M-V in C-PCM": 53.3}, {"member": "Si(AsH₂)(SiH₃)(OH)–H", "ωB97M-V": 77.5, "PBE0-D3(BJ)": 60.8, "r²SCAN-D4": 27.6, "LC-ωPBE-D3(BJ)": 102.8, "ωB97M-V in C-PCM": 64.4}]}]}